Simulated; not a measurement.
{"material": "amorphous Si₅₃Al₃₈Ti₉ oxynitride with 32% N", "family": "silicate, aluminate and oxynitride glasses", "design": {"Al": 38, "Mg": 0, "Sr": 0, "La": 0, "Y": 0, "Sc": 0, "Ta": 0, "Ti": 9, "nitrogen": 32}, "nominal_atomic_percent": {"Si": 20.7, "Al": 14.84, "Ti": 3.52, "O": 41.44, "N": 19.5}, "method": "One small cell of this glass, which a learned potential quenched from the melt. r²SCAN in the DFT code relaxed the atoms without spin, in a cell whose volume the potential had set, and HSE06 was run on the result. A gap lies between a cell's highest filled and lowest empty levels at Γ, so tail and defect states count. The formation energy is from the elements' crystals and O₂ and N₂ molecules, with no correction. The quench is many orders of magnitude faster than any real melt's, and the glass has no hydrogen or pores, so a deposited film may be denser or lighter. This composition may crystallise, unmix or lose nitrogen when it is really melted.", "check_against_measurements": "None of these values has been checked against measurements.", "atoms_in_the_cell": {"Al": 12, "N": 16, "O": 34, "Si": 17, "Ti": 3}, "shows_crystalline_order": false, "formation_energy_ev_per_atom": -2.333, "r2scan_gap_ev": 2.3, "hse06_gap_ev": 3.487, "relaxation": {"converged": true, "steps": 7, "energy_change_ev": -0.147, "largest_force_left_ev_per_angstrom": 0.016}, "structure_from_the_learned_potential": {"cubic_cell_side_angstrom": 10.059, "positions_angstrom": {"Al": [[6.84, 4.531, 3.92], [5.681, 3.114, 1.598], [2.45, 8.122, 7.785], [3.45, 10.027, 3.017], [4.645, 9.015, 5.263], [8.158, 1.767, 3.242], [5.397, 8.741, 8.375], [2.164, 7.238, 4.579], [9.552, 7.8, 5.506], [2.514, 2.988, 3.471], [0.236, 4.753, 0.089], [8.78, 2.006, 0.337]], "N": [[8.785, 3.731, 9.915], [6.486, 2.724, 3.265], [7.224, 5.457, 8.113], [0.425, 7.134, 4.07], [2.381, 0.75, 9.902], [8.625, 5.034, 3.684], [3.368, 6.68, 1.813], [3.401, 5.864, 4.497], [4.733, 0.218, 1.557], [3.758, 3.939, 2.361], [2.384, 7.492, 9.583], [2.006, 6.796, 6.53], [8.168, 7.602, 2.498], [2.377, 4.366, 6.806], [6.191, 3.967, 5.586], [5.202, 0.503, 8.913]], "O": [[9.927, 4.665, 6.048], [8.982, 2.507, 4.581], [3.302, 2.614, 5.073], [7.241, 0.112, 2.94], [4.09, 2.456, 7.473], [8.475, 7.154, 9.69], [0.201, 6.074, 1.505], [6.985, 1.705, 0.846], [2.264, 1.391, 2.702], [5.027, 7.543, 9.607], [1.066, 3.838, 3.811], [5.717, 5.577, 3.102], [6.135, 1.296, 6.396], [1.319, 9.438, 7.736], [10.002, 1.079, 9.466], [7.282, 9.241, 0.56], [10.007, 8.876, 0.957], [4.143, 8.647, 7.012], [9.427, 1.495, 1.938], [6.32, 4.397, 0.612], [4.621, 0.544, 4.374], [1.641, 3.725, 0.533], [2.11, 9.16, 2.038], [3.133, 8.701, 4.342], [4.737, 5.623, 7.033], [4.265, 2.574, 0.363], [6.32, 3.235, 8.249], [0.53, 5.431, 8.582], [6.924, 8.228, 7.759], [9.162, 7.143, 7.031], [6.042, 8.292, 4.444], [3.812, 5.072, 9.803], [8.537, 9.013, 4.853], [1.566, 1.883, 7.347]], "Si": [[8.495, 8.194, 0.888], [5.509, 1.763, 7.822], [4.109, 5.589, 2.969], [7.94, 7.041, 8.119], [3.811, 6.681, 0.117], [9.383, 6.393, 2.968], [1.305, 0.772, 8.543], [0.978, 5.335, 7.065], [2.746, 2.761, 6.648], [6.425, 0.244, 1.427], [3.349, 5.599, 6.163], [9.7, 3.98, 4.555], [3.223, 3.887, 0.696], [7.436, 8.647, 3.729], [6.091, 4.682, 7.089], [4.067, 0.896, 0.097], [7.292, 4.297, 9.407]], "Ti": [[1.648, 7.546, 1.21], [1.059, 0.529, 1.32], [5.458, 2.249, 4.912]]}}, "structure_relaxed_by_dft": {"cubic_cell_side_angstrom": 10.059, "positions_angstrom": {"Al": [[6.848, 4.553, 3.928], [5.653, 3.132, 1.63], [2.428, 8.118, 7.77], [3.473, 10.037, 3.027], [4.637, 9.017, 5.245], [8.171, 1.776, 3.248], [5.395, 8.734, 8.373], [2.162, 7.215, 4.579], [9.518, 7.76, 5.478], [2.506, 3.008, 3.468], [0.232, 4.729, 0.093], [8.8, 2.003, 0.359]], "N": [[8.778, 3.72, 9.913], [6.484, 2.734, 3.284], [7.213, 5.468, 8.133], [0.43, 7.129, 4.056], [2.391, 0.729, 9.884], [8.629, 5.041, 3.694], [3.34, 6.659, 1.826], [3.408, 5.855, 4.512], [4.752, 0.225, 1.551], [3.776, 3.948, 2.36], [2.396, 7.505, 9.575], [1.999, 6.774, 6.538], [8.169, 7.599, 2.482], [2.363, 4.352, 6.807], [6.17, 3.989, 5.586], [5.204, 0.511, 8.896]], "O": [[9.914, 4.663, 6.063], [8.982, 2.515, 4.593], [3.312, 2.628, 5.063], [7.234, 0.105, 2.938], [4.092, 2.464, 7.459], [8.49, 7.192, 9.671], [0.198, 6.058, 1.495], [6.998, 1.72, 0.866], [2.29, 1.401, 2.703], [5.026, 7.552, 9.622], [1.064, 3.847, 3.822], [5.727, 5.592, 3.096], [6.142, 1.308, 6.39], [1.283, 9.422, 7.749], [10.024, 1.079, 9.483], [7.333, 9.275, 0.546], [10.054, 8.838, 0.961], [4.137, 8.656, 7.014], [9.444, 1.496, 1.95], [6.302, 4.384, 0.612], [4.639, 0.549, 4.365], [1.634, 3.712, 0.551], [2.16, 9.198, 1.994], [3.118, 8.698, 4.336], [4.724, 5.613, 7.058], [4.244, 2.573, 0.352], [6.302, 3.25, 8.246], [0.55, 5.421, 8.598], [6.908, 8.227, 7.737], [9.145, 7.143, 7.02], [6.009, 8.268, 4.405], [3.791, 5.086, 9.81], [8.484, 8.967, 4.863], [1.58, 1.855, 7.328]], "Si": [[8.518, 8.2, 0.888], [5.506, 1.774, 7.807], [4.121, 5.596, 2.992], [7.934, 7.056, 8.119], [3.811, 6.689, 0.14], [9.386, 6.387, 2.954], [1.297, 0.768, 8.534], [0.97, 5.314, 7.075], [2.742, 2.757, 6.641], [6.444, 0.254, 1.417], [3.339, 5.589, 6.175], [9.702, 3.981, 4.57], [3.216, 3.895, 0.699], [7.414, 8.631, 3.712], [6.08, 4.685, 7.108], [4.079, 0.892, 0.098], [7.285, 4.289, 9.413]], "Ti": [[1.651, 7.543, 1.187], [1.108, 0.519, 1.324], [5.452, 2.283, 4.92]]}}, "run_times": ["a learned potential's quench at 7 K/ps in LAMMPS, 4 melts to a run, 4 runs (402 atoms): 6,237 to 6,321 s each on 4 vCPUs (AMD EPYC).", "a learned potential's quench of 6 small cells in LAMMPS (82 atoms): 353 s on 4 vCPUs (AMD EPYC).", "r²SCAN relaxation, 6 runs (82 atoms): 36 to 46 s each on 16 vCPUs (AMD EPYC, Intel Xeon).", "r²SCAN single point, 6 runs (82 atoms): 7 to 11 s each on 16 vCPUs (AMD EPYC).", "HSE06 single point, 6 runs (82 atoms): 12 to 40 s each on 16 vCPUs (AMD EPYC)."]}